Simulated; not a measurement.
{"formula": "Y2RhSi3", "space_group": "P6/mmm", "property": "Bader charges", "method": {"name": "r²SCAN, with Bader's analysis of the density", "program": "our DFT code", "known_error": "In our tests on over 100 crystals, our DFT code's and VASP's mean charges of an element differed by 0.01 e in the median, and by about 0.3 e at most, in perchlorates, where our DFT code's match a calculation with all the electrons."}, "notes": ["Sites are numbered by element in the order of the structure's list, and are given only where an element's atoms differ by 0.05 e or more.", "A Bader charge is not an oxidation state: in a salt it's usually smaller, and in an alloy it also counts how the atoms share the space.", "Our own script averages the atoms' charges, and gives any maximum of the density on a bond between two like atoms of a non-metal or metalloid to those atoms.", "Electrons between the atoms, as in an electride, count as an atom's unless the density has a maximum there."], "structure": {"cell": {"a": 8.129, "c": 4.022}, "sites": [["Y", "1a", 0, 0, 0], ["Y", "3f", 0.5, 0, 0], ["Rh", "2d", "1/3", "2/3", 0.5], ["Si", "6m", 0.1671, 0.3342, 0.5]], "relaxed_in": "r²SCAN", "starting_structure": "a guess, made by putting other elements into another crystal's structure, and relaxing or resizing it with learned potentials"}, "values": {"mean_charges_e": {"Y": 1.74, "Rh": -1.55, "Si": -0.64}, "charges_of_unlike_sites_e": {"Y1": 1.65, "Y2": 1.77}, "mean_basin_volumes_Å3": {"Y": 15.2, "Rh": 24.0, "Si": 20.2}}, "ground_state": {"method": "r²SCAN", "program": "our DFT code", "energy_above_hull_meV_per_atom": 0, "magnetic_order": "none"}, "run_times": {"this_property": ["Our DFT code, r²SCAN single point with Bader charges (12 atoms, 432 k-points): 22 s on 4 vCPUs (AMD EPYC)."]}}